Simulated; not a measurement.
{"material": "Cmcm Zr₃AlN(001) on R-3m RbLuO₂(0001)", "family": "metals on semiconductors and insulators", "design": {"substrate": "RbLuO2", "film": "Zr3AlN", "fit": 1}, "method": "One abrupt interface between two stoichiometric slabs in vacuum, at 0 K, with the film strained to the substrate. Indices are on the axes of each space group's standard setting. Each crystal was relaxed beforehand in r²SCAN+rVV10 in VASP. The learned potential PET-MAD ranked its faces and endings, and with D3 chose the arrangement, and but for magnetic metals and some other magnets set the film's thinning and inner displacements and each slab's far face, which DFT holds as they are. r²SCAN+rVV10 in our DFT code (PAW, 480 eV, dipole correction) relaxed up to 6 Å on each side of the interface, and the same atoms of each slab alone, for up to three pairs of endings. The values are those of the pair with the highest work of separation less the cost of its two cuts, which is the potential's less what the bare slabs gain in DFT. Band edges are those of the unstrained bulk crystals in HSE06, plus any spin–orbit shift from r²SCAN in VASP, lined up by the atoms' potentials in each slab's middle, and followed to the interface along any field there.", "check_against_measurements": {"summary": "The barriers were compared with published measurements on 249 pairs, whatever face was measured and with a pair's two barriers related by its measured gap, and were 0.45 eV off for electrons and 0.53 for holes (root mean square), with the largest misses on wide gaps. Their differences between two substrates under one metal beat predicting none, though for electrons only narrowly without the gaps of over 5 eV, but those between two metals on one substrate didn't: they were 0.44 eV off against 0.38, though 70% of those measured at 0.2 eV or more had the right sign. The works were compared with those of 62 pairs, mostly from liquid drops on ceramics or glass and then raised by 28% (the median by which the solid metals' calculated surface energies exceed their liquids' measured surface tensions), and were 0.76 J/m² too high on average, most of all on nitrides, SiC and diamond, and their differences were worse than predicting none (1.04 against 0.54 J/m²). The dipole is unchecked. Where two metals' barriers were calculated to differ by 0.65 eV or more, the measured difference was typically a third of that, so a ranking of metals is the calculation's, and may not hold in real contacts. The 25 electron barriers that were calculated at 0.6 eV or less, with 1.5 eV or more for holes, were 0.5 eV too low on average. About a fifth of the library was added after this comparison: most of its magnets, ordered alloys and semimetals, every crystal of over 24 atoms, and those with Pr, Nd or a noble gas. Eleven electron barriers with those metals, seven of them Cr's, were then 0.77 eV off, or 0.43 without Cr on BN, which was 2.2 eV too low. Three more were stopped unfinished.", "properties": {"electron barrier": {"bar": "missed, with an error in a change of substrate of 0.63 eV, against a bar of 0.40 and 1.31 for predicting no change", "least_change_taken_as_resolved": "0.65 eV"}, "hole barrier": {"bar": "missed, with an error in a change of substrate of 0.80 eV, against a bar of 0.40 and 1.71 for predicting no change", "least_change_taken_as_resolved": "0.8 eV"}}, "failed": {"a barrier's change between two metals on one substrate": "an error of 0.44 eV, against a bar of 0.40 and 0.38 for predicting no change", "work of separation": "an error in a change of 1.04 J/m², against a bar of 0.45 and 0.54 for predicting no change"}}, "known_limit": "Against measurements of liquid metals on crystals with a gap, this method's works of separation did worse than predicting no change. They are those of ideal, clean faces, and can be many times the measured ones, above all on diamond, SiC and nitrides. Where our DFT code holds a lanthanide's 4f shell in the core, it uses pslibrary's PAW files with an added f projector. That projector was set by agreement with VASP, so a repeat in VASP isn't wholly independent.", "warnings": ["The 4f electrons of Lu are held in the core, as for a trivalent atom, by pslibrary's PAW files with an added f projector that was set by agreement with VASP.", "Nothing tests how far the two crystals would react in time, or whether this interface could be grown. Other faces, endings or oxygen contents can give very different values."], "caution": "Some of these results are doubtful; see the notes after them.", "substrate": {"formula": "RbLuO2", "space_group": "R-3m", "lattice_lengths_A": [3.366, 3.366, 19.334], "face": "(0001)", "cells_in_the_ending": 2, "outer_planes_before_relaxing": "Rb, O₂ at 2.1 Å", "on_the_relaxed_bare_face": "each element's outermost atom lies at a depth of 0.0 Å for Rb, 1.8 Å for O and 2.9 Å for Lu", "hse06_gap_eV": 5.17, "r2scan_rvv10_gap_without_spin_orbit_coupling_eV": 4.17, "spin_orbit_coupling_included": true, "bare_ionisation_energy_eV": 2.18, "bare_electron_affinity_eV": -2.99}, "film": {"formula": "Zr3AlN", "space_group": "Cmcm", "lattice_lengths_A": [3.361, 11.527, 8.983], "face": "(001)", "cells_in_the_ending": 1, "outer_planes_before_relaxing": "Zr, N at 0.4 Å, Zr at 0.8 Å, ZrAl at 2.6 Å", "on_the_relaxed_bare_face": "each element's outermost atom lies at a depth of 0.0 Å for Zr, 0.2 Å for N and 2.5 Å for Al", "note": "The lattice lengths are the unstrained crystal's, and the bare levels the strained film's.", "bare_work_function_eV": 3.59}, "fit": "2 cells of Zr₃AlN(001) on 4 of RbLuO₂(0001), with [100] along [11-20], in 39.3 Å² and 78 atoms; the film is strained by +1.2% and +0.2% in the plane and −0.4% along its normal", "values": {"electron_barrier_eV": 4.41, "hole_barrier_eV": 0.75, "work_of_separation_J_per_m2": 0.36, "shortest_distance_across_A": 3.54, "interface_dipole_eV": 2.16}, "standard_errors": {"interface_dipole_eV": 0.17, "shortest_distance_across_A": 0.07}, "definitions": {"electron_barrier_eV": "The substrate's conduction edge less the Fermi level.", "hole_barrier_eV": "The Fermi level less the substrate's valence edge.", "work_of_separation_J_per_m2": "The energy to part the interface into two relaxed slabs, with the film still strained.", "shortest_distance_across_A": "The shortest distance between an atom of the substrate and one of the film.", "interface_dipole_eV": "How far joining raises the film's levels against the substrate's, from where a common vacuum level puts them.", "standard_errors": "Rough allowances for tied endings, a field in a slab, charge in r²SCAN's bands or a semimetal's gap on the k-mesh. They aren't statistical, and leave out the method's own error."}, "search": ["the learned potential PET-MAD, with D3's dispersion, relaxed 32 placings of 2 pairs of endings, and has a work of separation of 0.61 J/m² for this one", "RbLuO₂(0001) is made neutral by a partly filled outer plane, and ends, before relaxing and in 2 cells of its face, in Rb, O₂ at 2.1 Å", "Zr₃AlN ends, before relaxing and in one cell of its face, in Zr, N at 0.4 Å, Zr at 0.8 Å, ZrAl at 2.6 Å"], "other_endings": ["in the same DFT with Zr₃AlN ending in ZrAl, Zr at 1.9 Å, N at 2.2 Å, Zr at 2.6 Å, which ranks 0.00 J/m² behind: electron barrier 4.42 eV, hole barrier 0.75 eV, dipole +2.49 eV and work of separation 0.36 J/m², with a bare work function of 3.92 eV for Zr₃AlN and Al–Rb nearest across (its joined cell's furthest atom, of Rb, moved 0.27 Å; less sure, for states deep in a bare slab's gap)", "another pair of endings ties with the first, in this ranking or in the potential's alone, so its values could have come first"], "bonding": "shortest distance across 3.54 Å (N–Rb, the film's atom first); contacts within 1.17 times their covalent radii and 0.7 Å of both atoms' shortest: Zr–Rb 10.2 per nm² at 3.77–4.20 Å", "structure": {"cell_A": [[-1.683, 2.915, 0.0], [-10.099, -5.831, 0.0], [0.0, 0.0, 48.0]], "symbols": "Rb O O Lu Lu O O Rb Rb O O Lu Lu O O Rb Rb O O Lu Lu O O Rb Rb O O Lu Lu O O Rb Rb O O Lu Lu O O Rb Rb O O Lu Lu O O Rb Zr Al Zr N Zr Zr Al Zr N Zr Zr Al Zr N Zr Zr Al Zr N Zr Zr Al Zr N Zr Zr Al Zr N Zr", "substrate_atoms": 48, "positions_from_the_learned_potential_A": [[-3.46, -0.06, 7.27], [-5.01, -0.95, 9.23], [-1.74, -1.0, 9.15], [-1.67, 0.98, 10.23], [-3.38, -1.95, 10.34], [-3.35, 0.01, 11.46], [-5.08, -2.93, 11.43], [-1.68, -0.97, 13.51], [-5.05, -0.97, 13.51], [-3.37, -1.94, 15.62], [-1.68, 0.97, 15.62], [-5.05, -2.92, 16.73], [-3.37, 0.0, 16.73], [-1.68, -0.97, 17.85], [-5.05, -0.97, 17.85], [-1.68, 0.97, 19.96], [-3.37, -1.94, 19.96], [-3.38, -0.01, 21.96], [-6.71, 0.01, 22.0], [-5.06, -0.98, 23.22], [-3.36, 1.95, 23.11], [-1.72, 0.95, 24.19], [-4.99, 1.0, 24.26], [-3.26, 0.06, 26.2], [-8.51, -2.97, 7.27], [-10.06, -3.86, 9.23], [-6.79, -3.92, 9.15], [-6.72, -1.94, 10.23], [-8.43, -4.87, 10.34], [-8.4, -2.91, 11.46], [-0.03, -0.01, 11.43], [-6.73, -3.89, 13.51], [-10.1, -3.89, 13.51], [-8.42, -4.86, 15.62], [-6.73, -1.94, 15.62], [-10.1, -5.83, 16.73], [-8.42, -2.92, 16.73], [-6.73, -3.89, 17.85], [-10.1, -3.89, 17.85], [-6.73, -1.94, 19.96], [-8.42, -4.86, 19.96], [-8.43, -2.93, 21.95], [-11.76, -2.9, 21.99], [-10.11, -3.9, 23.2], [-8.4, -0.97, 23.12], [-6.77, -1.97, 24.19], [-10.05, -1.92, 24.25], [-8.36, -2.9, 26.21], [-5.58, 0.48, 40.52], [-6.82, -2.18, 40.73], [-8.89, -1.43, 38.8], [-9.35, -3.64, 38.39], [-5.57, -1.46, 38.03], [-8.86, -3.36, 36.2], [-7.69, -0.74, 36.18], [-5.56, -1.45, 34.35], [-9.33, -3.64, 33.97], [-8.9, -1.44, 33.56], [-5.61, 0.46, 31.76], [-6.8, -2.18, 31.71], [-8.96, -1.47, 29.91], [-9.4, -3.67, 29.43], [-5.57, -1.46, 29.23], [-9.78, -3.89, 40.52], [-2.61, 2.19, 40.73], [-3.0, 0.02, 38.8], [-5.15, 0.73, 38.39], [-11.46, -2.92, 38.03], [-4.65, 1.01, 36.2], [-1.8, 0.71, 36.18], [-11.45, -2.91, 34.35], [-5.13, 0.74, 33.97], [-3.01, 0.01, 33.57], [-9.83, -3.92, 31.76], [-2.6, 2.2, 31.71], [-3.05, -0.01, 29.91], [-5.19, 0.71, 29.42], [-11.47, -2.92, 29.22]], "relaxed_positions_A": [[-3.46, -0.06, 7.27], [-5.01, -0.95, 9.23], [-1.74, -1.0, 9.15], [-1.67, 0.98, 10.23], [-3.38, -1.95, 10.34], [-3.35, 0.01, 11.46], [-5.08, -2.93, 11.43], [-1.68, -0.97, 13.51], [-5.05, -0.97, 13.51], [-3.37, -1.94, 15.62], [-1.68, 0.97, 15.62], [-5.05, -2.92, 16.73], [-3.37, 0.0, 16.73], [-1.68, -0.97, 17.85], [-5.05, -0.97, 17.85], [-1.68, 0.97, 19.96], [-3.37, -1.94, 19.96], [-3.39, -0.02, 22.03], [-6.71, 0.01, 22.07], [-5.07, -0.98, 23.23], [-3.36, 1.94, 23.12], [-1.73, 0.94, 24.2], [-5.01, 1.0, 24.28], [-3.28, 0.05, 26.15], [-8.51, -2.97, 7.27], [-10.06, -3.86, 9.23], [-6.79, -3.92, 9.15], [-6.72, -1.94, 10.23], [-8.43, -4.87, 10.34], [-8.4, -2.91, 11.46], [-0.03, -0.01, 11.43], [-6.73, -3.89, 13.51], [-10.1, -3.89, 13.51], [-8.42, -4.86, 15.62], [-6.73, -1.94, 15.62], [-10.1, -5.83, 16.73], [-8.42, -2.92, 16.73], [-6.73, -3.89, 17.85], [-10.1, -3.89, 17.85], [-6.73, -1.94, 19.96], [-8.42, -4.86, 19.96], [-8.44, -2.93, 22.03], [-11.76, -2.91, 22.07], [-10.12, -3.9, 23.23], [-8.41, -0.97, 23.12], [-6.78, -1.97, 24.2], [-10.06, -1.92, 24.29], [-8.34, -2.88, 26.15], [-5.57, 0.49, 40.54], [-6.82, -2.18, 40.74], [-8.88, -1.43, 38.82], [-9.35, -3.64, 38.41], [-5.57, -1.46, 38.05], [-8.86, -3.36, 36.22], [-7.68, -0.74, 36.2], [-5.56, -1.45, 34.37], [-9.33, -3.63, 33.98], [-8.89, -1.44, 33.59], [-5.59, 0.47, 31.76], [-6.79, -2.17, 31.73], [-8.95, -1.47, 29.92], [-9.37, -3.66, 29.44], [-5.58, -1.47, 29.21], [-9.78, -3.89, 40.54], [-2.61, 2.2, 40.74], [-2.99, 0.03, 38.82], [-5.14, 0.73, 38.41], [-11.46, -2.91, 38.05], [-4.65, 1.02, 36.22], [-1.79, 0.72, 36.2], [-11.45, -2.91, 34.37], [-5.12, 0.74, 33.98], [-3.0, 0.02, 33.59], [-9.81, -3.91, 31.76], [-2.59, 2.2, 31.73], [-3.05, -0.01, 29.91], [-5.16, 0.72, 29.43], [-11.47, -2.92, 29.21]], "largest_force_eV_per_A": 0.016}, "notes_on_the_results": {"warnings": ["Alone, the slab of RbLuO₂ carries a field, by which its bare levels were moved 0.13 eV.", "Alone, the slab of RbLuO₂ has states deep in its gap, as a face that isn't fully reconstructed does. Its bare levels, the dipole and the work may therefore be far from a real surface's, and so may the line-up where the crystals hardly bond."]}, "run_times": ["structure search with the learned potential PET-MAD and D3 (78 atoms): 104 s on 16 vCPUs (AMD EPYC).", "r²SCAN+rVV10 potentials and edges of a bulk crystal in our DFT code (4 atoms): 2 s on 16 vCPUs (AMD EPYC).", "HSE06 band edges of a bulk crystal in our DFT code (4 atoms): 14 s on 16 vCPUs (AMD EPYC).", "r²SCAN+rVV10 relaxation of a slab in our DFT code, 3 runs (48 to 78 atoms): 176 to 2,268 s each on 16 vCPUs (AMD EPYC, Intel Xeon).", "r²SCAN+rVV10 single point of a slab in our DFT code, 3 runs (48 to 78 atoms): 411 to 3,883 s each on 16 vCPUs (Intel Xeon).", "r²SCAN+rVV10 relaxation of a slab in our DFT code, 2 runs (30 atoms): 59 to 80 s each on 16 vCPUs (Intel Xeon).", "r²SCAN+rVV10 single point of a slab in our DFT code, 2 runs (30 atoms): 52 to 128 s each on 16 vCPUs (Intel Xeon)."]}